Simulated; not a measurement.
{"material": "P2₁2₁2₁ As₂O₅(110) on Fddd RuGa₂(010)", "family": "junctions of semiconductors and insulators", "design": {"substrate": "RuGa2", "film": "As2O5", "fit": 1}, "method": "One abrupt interface between two stoichiometric slabs in vacuum, at 0 K, with the film strained to the substrate. Indices are on the axes of each space group's standard setting. Each crystal was relaxed beforehand in r²SCAN+rVV10 in VASP. The learned potential PET-MAD ranked its faces and endings, and with D3 chose the arrangement, and but for magnetic metals and some other magnets set the film's thinning and inner displacements and each slab's far face, which DFT holds as they are. r²SCAN+rVV10 in our DFT code (PAW, 480 eV, dipole correction) relaxed up to 6 Å on each side of the interface, and the same atoms of each slab alone, for up to three pairs of endings. The values are those of the pair with the highest work of separation less the cost of its two cuts, which is the potential's less what the bare slabs gain in DFT. That pair's bare film is then compared, by its shape, with a table, made once beforehand, of the substrates that this library's calculations relaxed for the same cut of its face. Here the most like of them lies clearly above the lowest in a cell that tiles this one, of those with no more paired anions. So the film is also started from that lowest slab, strained to fit, and relaxed and run in the same way as the search's. It ends 0.08 J/m² lower, so the work of separation, the film's bare levels and the dipole are that film's. The field that carries the film's band edges to the interface in the joined cell is still fitted with the search's own film. Band edges are those of the unstrained bulk crystals in HSE06, plus any spin–orbit shift, lined up by the atoms' potentials in each slab's middle, and followed to the interface along any field there. The spin–orbit shifts of RuGa₂ are HSE06's own, on that build. They're how far the whole zone's edges move, against the mean potential, when the coupling is turned on. The spin–orbit shifts of As₂O₅ are from r²SCAN in VASP.", "check_against_measurements": {"summary": "The valence offsets were compared with published measurements on 103 pairs, whatever face was measured, and the conduction offsets on 40, many of them derived from measured gaps. They were 0.91 and 0.93 eV off (root mean square). Half of the valence offsets were within 0.38 eV, but 19 missed by over 1 eV, and the worst by 3.9 eV. Sorted afterwards, those with a face that is said to be made neutral by a partly filled plane, or with a warning of a field, did no better than predicting no change, and those with a gap of over 6 eV were about 1.2 eV off. The work and the dipole are unchecked. About a fifth of the library was added after this comparison: most of its magnets, ordered alloys and semimetals, every crystal of over 24 atoms, and those with Pr, Nd or a noble gas.", "properties": {"valence offset": {"bar": "missed, with a mean error in a change of 0.92 eV, against a bar of 0.35 and 1.76 for predicting no change", "least_change_taken_as_resolved": "0.95 eV"}, "conduction offset": {"bar": "missed, with a mean error in a change of 0.70 eV, against a bar of 0.35 and 1.42 for predicting no change", "least_change_taken_as_resolved": "0.95 eV"}}}, "warnings": ["Only those faces of As₂O₅ that have small cells were tried, so it may have one of lower energy.", "Nothing tests how far the two crystals would react in time, or whether this interface could be grown. Other faces, endings or oxygen contents can give very different values."], "caution": "Some of these results are doubtful; see the notes after them.", "substrate": {"formula": "RuGa2", "space_group": "Fddd", "lattice_lengths_A": [4.714, 8.158, 8.668], "face": "(010)", "cells_in_the_ending": 1, "outer_planes_before_relaxing": "Ga, Ru at 0.7 Å, Ga at 1.3 Å, Ga at 2.0 Å", "on_the_relaxed_bare_face": "each element's outermost atom lies at a depth of 0.0 Å for Ga and 0.7 Å for Ru", "hse06_gap_eV": 0.59, "r2scan_rvv10_gap_without_spin_orbit_coupling_eV": 0.28, "spin_orbit_coupling_included": true, "bare_ionisation_energy_eV": 4.67, "bare_electron_affinity_eV": 4.07}, "film": {"formula": "As2O5", "space_group": "P2_12_12_1", "lattice_lengths_A": [4.635, 8.477, 8.655], "face": "(110)", "cells_in_the_ending": 1, "outer_planes_before_relaxing": "AsO, O₂ at 0.4 Å, AsO₃ at 1.2 Å, AsO₃ at 1.4 Å (the cut goes through a plane of As₂O₄, and leaves it partly filled, with AsO)", "on_the_relaxed_bare_face": "each element's outermost atom lies at a depth of 0.0 Å for O and 1.5 Å for As", "note": "The lattice lengths are the unstrained crystal's, and the bare levels the strained film's.", "hse06_gap_eV": 3.79, "r2scan_rvv10_gap_without_spin_orbit_coupling_eV": 2.52, "spin_orbit_coupling_included": true, "bare_ionisation_energy_eV": 10.75, "bare_electron_affinity_eV": 6.96}, "fit": "1 cell of As₂O₅(110) on 4 of RuGa₂(010), with [001] along [001], in 81.7 Å² and 272 atoms; the film is strained by +0.1% and −2.4% in the plane and +0.9% along its normal", "values": {"valence_offset_eV": -3.64, "conduction_offset_eV": -0.44, "work_of_separation_J_per_m2": 2.19, "shortest_distance_across_A": 1.85, "interface_dipole_eV": 2.44, "alignment": "staggered (type II), with the lower conduction edge in As₂O₅ and the higher valence edge in RuGa₂"}, "standard_errors": {"valence_offset_eV": 0.2, "conduction_offset_eV": 0.2, "interface_dipole_eV": 0.2}, "definitions": {"valence_offset_eV": "The film's valence edge less the substrate's.", "conduction_offset_eV": "The film's conduction edge less the substrate's.", "work_of_separation_J_per_m2": "The energy to part the interface into two relaxed slabs, with the film still strained.", "shortest_distance_across_A": "The shortest distance between an atom of the substrate and one of the film.", "interface_dipole_eV": "How far joining raises the film's levels against the substrate's, from where a common vacuum level puts them.", "standard_errors": "Rough allowances for tied endings, a field in a slab, charge in r²SCAN's bands or a semimetal's gap on the k-mesh. They aren't statistical, and leave out the method's own error."}, "search": ["the learned potential PET-MAD, with D3's dispersion, relaxed 32 placings, and has a work of separation of 2.38 J/m² for this one, against its own bare slabs", "RuGa₂ ends, before relaxing and in one cell of its face, in Ga, Ru at 0.7 Å, Ga at 1.3 Å, Ga at 2.0 Å", "As₂O₅ ends, before relaxing and in one cell of its face, in AsO, O₂ at 0.4 Å, AsO₃ at 1.2 Å, AsO₃ at 1.4 Å (the cut goes through a plane of As₂O₄, and leaves it partly filled, with AsO)", "As₂O₅ is chiral, and the search may have laid it in either hand"], "other_endings": [], "bonding": "shortest distance across 1.85 Å (O–Ga, the film's atom first); contacts within 1.17 times their covalent radii and 0.7 Å of both atoms' shortest: O–Ga 6.1 per nm² at 1.85–2.01 Å, O–Ru 3.7 per nm² at 2.21–2.32 Å, As–Ru 1.2 per nm² at 2.29 Å", "structure": {"cell_A": [[0.0, 8.668, 0.0], [-9.428, 0.0, 0.0], [0.0, 0.0, 57.6]], "symbols": "Ga Ru Ga Ga Ru Ga Ga Ru Ga Ga Ru Ga Ga Ru Ga Ga Ru Ga Ga Ru Ga Ga Ru Ga Ga Ru Ga Ga Ru Ga Ga Ru Ga Ga Ru Ga Ga Ru Ga Ga Ru Ga Ga Ru Ga Ga Ru Ga Ga Ru Ga Ga Ru Ga Ga Ru Ga Ga Ru Ga Ga Ru Ga Ga Ru Ga Ga Ru Ga Ga Ru Ga Ga Ru Ga Ga Ru Ga Ga Ru Ga Ga Ru Ga Ga Ru Ga Ga Ru Ga Ga Ru Ga Ga Ru Ga Ga Ru Ga Ga Ru Ga Ga Ru Ga Ga Ru Ga Ga Ru Ga Ga Ru Ga Ga Ru Ga Ga Ru Ga Ga Ru Ga Ga Ru Ga Ga Ru Ga Ga Ru Ga As O O O O O As O O O As O As O O As O As O O O As O O O O O As As O O O O O As O O O As O As O O As O As O O O As O O O O O As As O O O O O As O O O As O As O O As O As O O O As O O O O O As As O O O O O As O O O As O As O O As O As O O O As O O O O O As As O O O O O As O O O As O As O O As O As O O O As O O O O O As", "substrate_atoms": 132, "positions_from_the_learned_potential_A": [[-7.05, 4.32, 7.15], [-5.88, 6.49, 7.9], [-4.7, 4.33, 8.33], [-3.53, 6.5, 8.99], [-7.07, 4.33, 9.85], [-5.89, 6.5, 10.42], [-4.71, 4.33, 11.15], [-3.53, 6.5, 11.84], [-7.07, 4.33, 12.46], [-5.89, 6.5, 13.18], [-4.71, 4.33, 13.84], [-3.54, 6.5, 14.5], [-7.07, 4.33, 15.22], [-5.89, 6.5, 15.88], [-4.71, 4.33, 16.54], [-3.54, 6.5, 17.26], [-7.07, 4.33, 17.92], [-5.89, 6.5, 18.58], [-4.71, 4.33, 19.3], [-3.54, 6.5, 19.96], [-7.07, 4.33, 20.62], [-5.89, 6.5, 21.34], [-4.71, 4.33, 22.0], [-3.54, 6.5, 22.66], [-7.07, 4.33, 23.38], [-5.89, 6.5, 24.0], [-4.74, 4.32, 24.73], [-3.56, 6.49, 25.39], [-7.06, 4.33, 26.08], [-5.87, 6.45, 26.88], [-4.45, 4.34, 27.66], [-3.53, 6.62, 27.9], [-7.01, 4.57, 28.74], [-4.69, 8.65, 7.15], [-3.53, 2.16, 7.9], [-2.34, 8.67, 8.33], [-1.17, 2.17, 8.99], [-4.71, 8.67, 9.85], [-3.53, 2.16, 10.42], [-2.36, 8.66, 11.15], [-1.18, 2.17, 11.84], [-4.71, 0.0, 12.46], [-3.54, 2.17, 13.18], [-2.36, 0.0, 13.84], [-1.18, 2.17, 14.5], [-4.71, 0.0, 15.22], [-3.54, 2.17, 15.88], [-2.36, 0.0, 16.54], [-1.18, 2.17, 17.26], [-4.71, 0.0, 17.92], [-3.54, 2.17, 18.58], [-2.36, 0.0, 19.3], [-1.18, 2.17, 19.96], [-4.71, 0.0, 20.62], [-3.54, 2.17, 21.34], [-2.36, 0.0, 22.0], [-1.18, 2.17, 22.66], [-4.71, 0.0, 23.38], [-3.54, 2.17, 23.98], [-2.36, 0.0, 24.62], [-1.14, 2.17, 25.38], [-4.73, 0.02, 25.97], [-3.53, 2.2, 26.69], [-2.33, 8.65, 27.28], [-1.2, 2.02, 27.97], [-4.73, 8.56, 28.55], [-2.34, 4.32, 7.15], [-1.17, 6.49, 7.9], [-9.41, 4.33, 8.33], [-8.24, 6.5, 8.99], [-2.35, 4.33, 9.85], [-1.17, 6.5, 10.42], [-9.43, 4.33, 11.15], [-8.25, 6.5, 11.84], [-2.36, 4.33, 12.46], [-1.18, 6.5, 13.18], [0.0, 4.33, 13.84], [-8.25, 6.5, 14.5], [-2.36, 4.33, 15.22], [-1.18, 6.5, 15.88], [0.0, 4.33, 16.54], [-8.25, 6.5, 17.26], [-2.36, 4.33, 17.92], [-1.18, 6.5, 18.58], [0.0, 4.33, 19.3], [-8.25, 6.5, 19.96], [-2.36, 4.33, 20.62], [-1.18, 6.5, 21.34], [0.0, 4.33, 22.0], [-8.25, 6.5, 22.66], [-2.36, 4.33, 23.38], [-1.17, 6.49, 24.0], [-9.41, 4.34, 24.75], [-8.23, 6.49, 25.41], [-2.35, 4.31, 25.99], [-1.2, 6.46, 26.75], [-0.29, 4.3, 27.75], [-8.42, 6.49, 27.96], [-0.38, 6.14, 29.99], [-9.41, 8.65, 7.15], [-8.24, 2.16, 7.9], [-7.05, 8.67, 8.33], [-5.89, 2.17, 8.99], [-9.43, 8.67, 9.85], [-8.25, 2.16, 10.42], [-7.07, 8.66, 11.15], [-5.89, 2.17, 11.84], [-9.43, 0.0, 12.46], [-8.25, 2.17, 13.18], [-7.07, 0.0, 13.84], [-5.89, 2.17, 14.5], [0.0, 0.0, 15.22], [-8.25, 2.17, 15.88], [-7.07, 0.0, 16.54], [-5.89, 2.17, 17.26], [0.0, 0.0, 17.92], [-8.25, 2.17, 18.58], [-7.07, 0.0, 19.3], [-5.89, 2.17, 19.96], [0.0, 0.0, 20.62], [-8.25, 2.17, 21.34], [-7.07, 0.0, 22.0], [-5.89, 2.17, 22.66], [0.0, 0.0, 23.38], [-8.25, 2.18, 24.0], [-7.08, 0.0, 24.67], [-5.95, 2.17, 25.44], [-9.42, 0.01, 25.97], [-8.26, 2.24, 26.96], [-7.08, 8.64, 27.4], [-5.81, 2.17, 28.02], [-9.35, 0.05, 28.67], [-1.99, 6.14, 50.45], [-0.28, 5.65, 50.27], [-2.9, 2.31, 50.33], [-8.12, 8.37, 50.15], [-0.59, 3.27, 49.36], [-1.97, 7.54, 49.27], [-8.95, 4.64, 49.02], [-2.75, 4.98, 49.34], [-7.52, 5.7, 49.1], [-5.07, 2.55, 48.87], [-2.33, 3.28, 49.19], [-4.95, 1.1, 48.98], [-7.69, 7.45, 48.91], [-7.75, 3.29, 48.83], [-6.12, 7.62, 48.24], [-6.44, 2.9, 47.83], [-0.2, 4.96, 47.48], [-2.28, 7.87, 47.64], [-8.88, 7.52, 47.62], [-6.81, 1.36, 47.25], [-1.88, 0.84, 47.49], [-5.28, 0.29, 47.36], [-2.76, 3.24, 47.51], [-3.94, 7.69, 47.31], [-5.9, 4.02, 46.71], [-1.62, 6.82, 46.51], [-4.32, 1.48, 46.38], [-9.25, 6.33, 46.33], [-2.6, 1.97, 46.21], [-7.56, 5.86, 46.13], [-0.84, 2.56, 46.02], [-6.01, 8.36, 45.82], [-7.99, 3.33, 45.33], [-9.01, 7.71, 45.15], [-6.72, 4.63, 45.11], [-0.53, 5.27, 45.0], [-5.26, 5.69, 45.05], [-3.1, 3.29, 45.0], [-0.19, 3.6, 44.88], [-2.2, 0.77, 44.9], [-5.38, 7.35, 44.66], [-5.83, 3.33, 44.15], [-3.78, 7.56, 44.2], [-4.23, 3.0, 43.77], [-7.5, 5.15, 43.61], [-0.01, 7.9, 43.55], [-6.53, 7.63, 43.44], [-4.36, 1.33, 43.44], [-9.12, 0.89, 43.39], [-2.9, 0.26, 43.33], [-0.64, 3.34, 43.29], [-1.63, 7.65, 43.1], [-3.66, 3.92, 42.48], [-8.77, 6.93, 42.36], [-2.08, 1.48, 42.31], [-7.08, 6.28, 42.28], [-0.38, 1.94, 42.07], [-5.4, 5.74, 42.1], [-8.08, 2.56, 41.97], [-3.78, 8.34, 41.79], [-5.79, 3.27, 41.2], [-6.75, 7.62, 41.02], [-4.53, 4.6, 41.01], [-7.82, 5.2, 40.99], [-3.07, 5.7, 40.94], [-0.9, 3.25, 40.88], [-7.41, 3.56, 40.78], [-9.43, 0.74, 40.79], [-3.21, 7.35, 40.56], [-3.66, 3.33, 40.05], [-1.61, 7.56, 40.1], [-2.06, 3.0, 39.66], [-5.33, 5.15, 39.51], [-7.27, 7.9, 39.45], [-4.36, 7.63, 39.33], [-2.19, 1.33, 39.33], [-6.95, 0.89, 39.29], [-0.73, 0.26, 39.23], [-7.9, 3.34, 39.19], [-8.89, 7.65, 39.0], [-1.49, 3.92, 38.38], [-6.6, 6.93, 38.25], [-9.34, 1.48, 38.2], [-4.91, 6.28, 38.17], [-7.64, 1.94, 37.97], [-3.23, 5.74, 37.99], [-5.91, 2.56, 37.86], [-1.61, 8.34, 37.69], [-3.62, 3.27, 37.1], [-4.58, 7.62, 36.91], [-2.36, 4.6, 36.91], [-5.65, 5.2, 36.89], [-0.9, 5.7, 36.83], [-8.16, 3.25, 36.77], [-5.24, 3.56, 36.67], [-7.26, 0.74, 36.69], [-1.04, 7.35, 36.45], [-1.49, 3.33, 35.95], [-8.87, 7.56, 35.99], [-9.32, 2.99, 35.59], [-3.19, 5.13, 35.4], [-5.07, 7.9, 35.35], [-2.16, 7.62, 35.19], [-0.0, 1.33, 35.25], [-4.75, 0.91, 35.25], [-7.98, 0.24, 35.16], [-5.73, 3.34, 35.06], [-6.7, 7.61, 34.95], [-8.68, 3.88, 34.31], [-4.37, 6.96, 34.11], [-7.09, 1.4, 34.0], [-2.69, 6.24, 34.1], [-5.41, 1.95, 33.92], [-1.04, 5.65, 33.94], [-3.67, 2.53, 33.76], [-8.89, 8.34, 33.62], [-1.34, 3.14, 32.99], [-2.32, 7.48, 32.69], [-0.13, 4.51, 32.84], [-3.41, 5.14, 32.78], [-8.14, 5.66, 32.83], [-5.77, 3.15, 32.44], [-2.95, 3.52, 32.62], [-4.88, 0.71, 32.69], [-8.29, 7.3, 32.45], [-8.5, 3.3, 31.86], [-6.63, 7.51, 32.16], [-6.93, 3.55, 31.27], [-0.87, 5.04, 31.35], [-2.87, 7.76, 31.15], [-9.19, 7.64, 31.07], [-7.04, 2.73, 29.73], [-2.29, 0.71, 30.98], [-5.88, 0.23, 31.37], [-3.24, 3.27, 30.95], [-4.56, 7.72, 30.75], [-6.55, 5.05, 30.57], [-2.28, 6.78, 29.88], [-4.36, 1.52, 29.51], [-2.65, 2.03, 29.78]], "relaxed_positions_A": [[-7.05, 4.32, 7.15], [-5.88, 6.49, 7.9], [-4.7, 4.33, 8.33], [-3.53, 6.5, 8.99], [-7.07, 4.33, 9.85], [-5.89, 6.5, 10.42], [-4.71, 4.33, 11.15], [-3.53, 6.5, 11.84], [-7.07, 4.33, 12.46], [-5.89, 6.5, 13.18], [-4.71, 4.33, 13.84], [-3.54, 6.5, 14.5], [-7.07, 4.33, 15.22], [-5.89, 6.5, 15.88], [-4.71, 4.33, 16.54], [-3.54, 6.5, 17.26], [-7.07, 4.33, 17.92], [-5.89, 6.5, 18.58], [-4.71, 4.33, 19.3], [-3.54, 6.5, 19.96], [-7.07, 4.33, 20.62], [-5.89, 6.5, 21.34], [-4.71, 4.33, 22.0], [-3.54, 6.5, 22.66], [-7.07, 4.33, 23.38], [-5.89, 6.5, 24.06], [-4.73, 4.33, 24.74], [-3.53, 6.5, 25.43], [-7.06, 4.34, 26.07], [-5.86, 6.46, 26.84], [-4.42, 4.33, 27.6], [-3.52, 6.62, 28.05], [-6.89, 4.59, 28.62], [-4.69, 8.65, 7.15], [-3.53, 2.16, 7.9], [-2.34, 8.67, 8.33], [-1.17, 2.17, 8.99], [-4.71, 8.67, 9.85], [-3.53, 2.16, 10.42], [-2.36, 8.66, 11.15], [-1.18, 2.17, 11.84], [-4.71, 0.0, 12.46], [-3.54, 2.17, 13.18], [-2.36, 0.0, 13.84], [-1.18, 2.17, 14.5], [-4.71, 0.0, 15.22], [-3.54, 2.17, 15.88], [-2.36, 0.0, 16.54], [-1.18, 2.17, 17.26], [-4.71, 0.0, 17.92], [-3.54, 2.17, 18.58], [-2.36, 0.0, 19.3], [-1.18, 2.17, 19.96], [-4.71, 0.0, 20.62], [-3.54, 2.17, 21.34], [-2.36, 0.0, 22.0], [-1.18, 2.17, 22.66], [-4.71, 0.0, 23.38], [-3.55, 2.18, 24.02], [-2.35, 0.01, 24.61], [-1.15, 2.19, 25.39], [-4.73, 0.03, 26.0], [-3.53, 2.18, 26.7], [-2.37, 8.65, 27.25], [-1.24, 2.02, 28.02], [-4.85, 8.53, 28.54], [-2.34, 4.32, 7.15], [-1.17, 6.49, 7.9], [-9.41, 4.33, 8.33], [-8.24, 6.5, 8.99], [-2.35, 4.33, 9.85], [-1.17, 6.5, 10.42], [-9.43, 4.33, 11.15], [-8.25, 6.5, 11.84], [-2.36, 4.33, 12.46], [-1.18, 6.5, 13.18], [0.0, 4.33, 13.84], [-8.25, 6.5, 14.5], [-2.36, 4.33, 15.22], [-1.18, 6.5, 15.88], [0.0, 4.33, 16.54], [-8.25, 6.5, 17.26], [-2.36, 4.33, 17.92], [-1.18, 6.5, 18.58], [0.0, 4.33, 19.3], [-8.25, 6.5, 19.96], [-2.36, 4.33, 20.62], [-1.18, 6.5, 21.34], [0.0, 4.33, 22.0], [-8.25, 6.5, 22.66], [-2.36, 4.33, 23.38], [-1.17, 6.49, 24.03], [-9.4, 4.34, 24.78], [-8.23, 6.5, 25.41], [-2.36, 4.32, 26.04], [-1.17, 6.46, 26.75], [-0.29, 4.31, 27.81], [-8.36, 6.53, 28.01], [-0.32, 6.1, 30.02], [-9.41, 8.65, 7.15], [-8.24, 2.16, 7.9], [-7.05, 8.67, 8.33], [-5.89, 2.17, 8.99], [-9.43, 8.67, 9.85], [-8.25, 2.16, 10.42], [-7.07, 8.66, 11.15], [-5.89, 2.17, 11.84], [-9.43, 0.0, 12.46], [-8.25, 2.17, 13.18], [-7.07, 0.0, 13.84], [-5.89, 2.17, 14.5], [0.0, 0.0, 15.22], [-8.25, 2.17, 15.88], [-7.07, 0.0, 16.54], [-5.89, 2.17, 17.26], [0.0, 0.0, 17.92], [-8.25, 2.17, 18.58], [-7.07, 0.0, 19.3], [-5.89, 2.17, 19.96], [0.0, 0.0, 20.62], [-8.25, 2.17, 21.34], [-7.07, 0.0, 22.0], [-5.89, 2.17, 22.66], [0.0, 0.0, 23.38], [-8.26, 2.18, 24.03], [-7.08, 0.02, 24.65], [-5.95, 2.18, 25.46], [-9.43, 0.02, 26.0], [-8.28, 2.29, 27.03], [-7.1, 8.69, 27.32], [-5.85, 2.24, 28.16], [-9.38, 0.07, 28.68], [-1.99, 6.08, 50.49], [-0.28, 5.58, 50.31], [-2.9, 2.25, 50.38], [-8.12, 8.3, 50.19], [-0.59, 3.2, 49.41], [-1.97, 7.47, 49.32], [-8.95, 4.57, 49.06], [-2.75, 4.92, 49.38], [-7.52, 5.63, 49.15], [-5.07, 2.48, 48.92], [-2.33, 3.21, 49.23], [-4.95, 1.03, 49.02], [-7.69, 7.38, 48.96], [-7.76, 3.22, 48.88], [-6.12, 7.56, 48.29], [-6.44, 2.83, 47.88], [-0.2, 4.9, 47.53], [-2.28, 7.81, 47.69], [-8.88, 7.46, 47.67], [-6.81, 1.3, 47.3], [-1.88, 0.77, 47.53], [-5.28, 0.22, 47.4], [-2.76, 3.17, 47.56], [-3.94, 7.62, 47.36], [-5.9, 3.96, 46.76], [-1.62, 6.75, 46.56], [-4.32, 1.41, 46.42], [-9.25, 6.26, 46.38], [-2.6, 1.9, 46.26], [-7.56, 5.79, 46.17], [-0.84, 2.49, 46.07], [-6.01, 8.29, 45.87], [-7.99, 3.27, 45.37], [-9.01, 7.64, 45.2], [-6.72, 4.56, 45.16], [-0.53, 5.2, 45.05], [-5.26, 5.63, 45.1], [-3.1, 3.23, 45.05], [-0.19, 3.53, 44.92], [-2.2, 0.7, 44.95], [-5.38, 7.29, 44.71], [-5.83, 3.26, 44.2], [-3.78, 7.49, 44.25], [-4.23, 2.93, 43.81], [-7.5, 5.08, 43.66], [-0.01, 7.84, 43.6], [-6.54, 7.56, 43.48], [-4.36, 1.26, 43.48], [-9.12, 0.82, 43.44], [-2.9, 0.19, 43.38], [-0.65, 3.27, 43.34], [-1.63, 7.59, 43.15], [-3.66, 3.85, 42.53], [-8.77, 6.86, 42.4], [-2.08, 1.41, 42.35], [-7.08, 6.21, 42.32], [-0.38, 1.88, 42.12], [-5.4, 5.67, 42.14], [-8.08, 2.49, 42.01], [-3.78, 8.27, 41.84], [-5.79, 3.2, 41.25], [-6.75, 7.55, 41.06], [-4.53, 4.53, 41.06], [-7.82, 5.13, 41.04], [-3.07, 5.63, 40.98], [-0.91, 3.18, 40.92], [-7.41, 3.49, 40.82], [-9.43, 0.67, 40.84], [-3.21, 7.29, 40.6], [-3.66, 3.26, 40.1], [-1.61, 7.49, 40.14], [-2.06, 2.93, 39.71], [-5.33, 5.08, 39.55], [-7.27, 7.84, 39.5], [-4.37, 7.56, 39.38], [-2.19, 1.26, 39.38], [-6.95, 0.82, 39.33], [-0.73, 0.19, 39.27], [-7.9, 3.27, 39.23], [-8.89, 7.59, 39.04], [-1.49, 3.85, 38.42], [-6.6, 6.86, 38.3], [-9.34, 1.41, 38.25], [-4.91, 6.21, 38.22], [-7.64, 1.88, 38.02], [-3.23, 5.67, 38.04], [-5.91, 2.49, 37.91], [-1.61, 8.27, 37.73], [-3.62, 3.2, 37.14], [-4.58, 7.55, 36.96], [-2.36, 4.53, 36.95], [-5.65, 5.13, 36.93], [-0.9, 5.63, 36.88], [-8.16, 3.18, 36.82], [-5.24, 3.49, 36.72], [-7.26, 0.67, 36.73], [-1.04, 7.29, 36.5], [-1.49, 3.26, 35.99], [-8.87, 7.49, 36.04], [-9.33, 2.9, 35.62], [-3.18, 5.09, 35.47], [-5.06, 7.85, 35.38], [-2.16, 7.54, 35.26], [-0.03, 1.24, 35.32], [-4.76, 0.84, 35.2], [-7.98, 0.17, 35.19], [-5.77, 3.26, 35.14], [-6.69, 7.54, 35.03], [-8.69, 3.78, 34.35], [-4.34, 6.93, 34.14], [-7.14, 1.33, 34.06], [-2.66, 6.17, 34.13], [-5.48, 1.93, 33.88], [-1.03, 5.53, 34.02], [-3.74, 2.5, 33.8], [-8.87, 8.24, 33.68], [-1.39, 3.08, 33.05], [-2.18, 7.39, 32.78], [-0.15, 4.42, 32.86], [-3.41, 5.1, 32.83], [-8.15, 5.55, 32.88], [-5.91, 3.23, 32.63], [-2.99, 3.47, 32.65], [-5.0, 0.78, 32.57], [-8.26, 7.2, 32.52], [-8.6, 3.16, 31.9], [-6.59, 7.41, 32.34], [-7.02, 3.32, 31.31], [-0.89, 5.01, 31.4], [-2.78, 7.71, 31.26], [-9.1, 7.56, 31.12], [-6.86, 2.12, 30.14], [-2.36, 0.7, 31.15], [-5.82, -0.06, 31.28], [-3.32, 3.2, 31.0], [-4.44, 7.41, 31.1], [-6.77, 4.79, 30.51], [-2.18, 6.84, 29.92], [-4.33, 1.43, 29.55], [-2.65, 1.93, 29.83]], "largest_force_eV_per_A": 0.158}, "notes_on_the_results": {"warnings": ["Alone, the slab of RuGa₂ has states deep in its gap, as a face that isn't fully reconstructed does. Its bare levels, the dipole and the work may therefore be far from a real surface's, and so may the line-up where the crystals hardly bond.", "As₂O₅'s bare levels, and so the dipole, are those of its partly filled plane, and may be far from a real surface's. So may the line-up, where the crystals hardly bond.", "In r²SCAN's narrower gaps the two crystals' bands overlap, so charge that passes between them may make the offsets too small.", "The joined cell has rearranged, moving an atom of Ga in RuGa₂ by 3.0 Å and an atom of O in As₂O₅ by 1.4 Å, and another search could end elsewhere.", "The crystals have begun to react or mix, and the values include that. These atoms have lost at least half of their shortest bonds to their own crystal, and are bonded to the other: 1 O of As₂O₅ (from As to Ru) and 1 O of As₂O₅ (from As to Ga).", "Alone, the slab of As₂O₅ has rearranged, moving an atom of O by 2.9 Å. Its bare levels are that slab's, and the work is measured against it.", "The joined cell is the search's own, and wasn't started again from the lower bare film, so it may not be the lowest. A lower one would have a higher work, and could have another line-up and dipole.", "The comparison with measurements had each search's own bare slabs and joined cell, so it doesn't test a work that is found this way.", "The comparison with measurements had no search of the whole zone, and took every spin–orbit shift from r²SCAN, so it doesn't test how the edges of RuGa₂ are found here."]}, "run_times": ["structure search with the learned potential PET-MAD and D3 (272 atoms): 1,488 s on 16 vCPUs (AMD EPYC).", "r²SCAN+rVV10 potentials and edges of a bulk crystal in our DFT code, 2 runs (6 to 28 atoms): 5 to 23 s each on 16 vCPUs (AMD EPYC, Intel Xeon).", "HSE06 band edges of a bulk crystal in our DFT code (6 atoms): 21 s on 16 vCPUs (AMD EPYC).", "HSE06 band edges of a bulk crystal in our DFT code (28 atoms): 14 s on 60 vCPUs (AMD EPYC).", "r²SCAN+rVV10 relaxation of a slab in our DFT code, 3 runs (132 to 272 atoms): 243 to 2,020 s each on 16 vCPUs (AMD EPYC, Intel Xeon).", "r²SCAN+rVV10 single point of a slab in our DFT code (272 atoms): 389 s on 60 vCPUs (Intel Xeon).", "r²SCAN+rVV10 single point of a slab in our DFT code, 2 runs (132 to 140 atoms): 69 to 266 s each on 16 vCPUs (AMD EPYC, Intel Xeon).", "r²SCAN+rVV10 relaxation of the film that starts from the table's slab in our DFT code (140 atoms): 461 s on 16 vCPUs (Intel Xeon).", "r²SCAN+rVV10 single point of the film that starts from the table's slab in our DFT code (140 atoms): 88 s on 16 vCPUs (Intel Xeon).", "HSE06 band edges of RuGa₂, at listed points and over the zone, in our DFT code (6 atoms): 14 s on 16 vCPUs (AMD EPYC).", "HSE06 band edges of RuGa₂ over the zone, without and with spin–orbit coupling, each started from r²SCAN, in our DFT code (6 atoms): 83 s on 16 vCPUs (Intel Xeon).", "HSE06 band edges of As₂O₅, at listed points and over the zone, in our DFT code (28 atoms): 21 s on 16 vCPUs (AMD EPYC)."]}